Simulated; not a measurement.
{"formula": "Rb3TlAt4", "space_group": "I4/mmm", "property": "Bader charges", "method": {"name": "r²SCAN+rVV10, with Bader's analysis of the density", "program": "our DFT code", "known_error": "In our tests on over 100 crystals, our DFT code's and VASP's mean charges of an element differed by 0.01 e in the median, and by about 0.3 e at most, in perchlorates, where our DFT code's match a calculation with all the electrons."}, "notes": ["A Bader charge is not an oxidation state: in a salt it's usually smaller, and in an alloy it also counts how the atoms share the space.", "Our own script averages the atoms' charges, and gives any maximum of the density on a bond between two like atoms of a non-metal or metalloid to those atoms.", "The values leave out spin–orbit coupling.", "The remaining notes are on the crystal's structure and ground state.", "Nearly all the compounds of At from which the hull is built are copies of like elements' compounds, so a missing competing phase is likelier than usual.", "Spin–orbit coupling, left out unless a result names it, is strong in At. In our r²SCAN tests it raised four astatides' formation energies by 0.2 eV per At atom, lowered KAtF₄'s by as much, and narrowed the astatides' gaps by up to 0.9 eV.", "The gap in r²SCAN+rVV10 is typically 20 to 30% too narrow, by our tests.", "With spin–orbit coupling a gap in r²SCAN+rVV10 is usually too narrow, so it needn't be nearer the real one than the gap without."], "structure": {"cell": {"a": 7.358, "c": 14.734}, "sites": [["Rb", "2a", 0, 0, 0], ["Rb", "4d", 0, 0.5, 0.25], ["Tl", "2b", 0, 0, 0.5], ["At", "4c", 0, 0.5, 0], ["At", "4e", 0, 0, 0.2573]], "relaxed_in": "r²SCAN+rVV10", "starting_structure": "a guess, made by putting other elements into another crystal's structure, with its cell estimated from like compounds, by learned potentials and a fit to DFT's volumes"}, "values": {"mean_charges_e": {"Rb": 0.8, "Tl": 0.55, "At": -0.74}, "mean_basin_volumes_Å3": {"Rb": 30.7, "Tl": 37.0, "At": 66.7}}, "ground_state": {"method": "r²SCAN+rVV10", "program": "our DFT code", "energy_above_hull_meV_per_atom": 12, "magnetic_order": "none"}, "run_times": {"this_property": ["Our DFT code, r²SCAN+rVV10 single point with Bader charges (8 atoms, 5×5×5 k-mesh): 37 s on 4 vCPUs (Intel Xeon)."]}}